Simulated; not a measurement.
{"property": "local vibrational modes of a defect", "host": "bixbyite Y₂O₃", "formula": "Y2O3", "defect": "Zr on a site of Y paired with an interstitial O", "symbol": "Zr_Y–O_i", "charge": "-2", "space_group_of_the_host": "Ia-3", "series": ["Local modes of an interstitial O paired with another defect, in bixbyite Y₂O₃", "Local modes of Zr_Y–O_i in bixbyite Y₂O₃, by charge", "Local modes of Zr_Y–O_i(-2) across hosts"], "method": "Every value is calculated by DFT, and not measured, in the plane-wave PAW program VASP 6.6.1, and is in the meta-GGA r²SCAN unless it's under another method's name. The cell has 80 sites, on the lattice of r²SCAN in our DFT code, with one mean-value k-point, a cutoff of 500 eV and the PAW files O_GW_new, Y_sv and Zr_sv_GW. Its charge has a uniform background, and its forces no correction for that. Each run began with a rough one in PBEsol, from neutral atoms, whose mismatch in charge can set off a BRMIX warning there. The form and spin that it starts from were the lowest at this charge in HSE06, in a search of many sites, shapes and spins in our DFT code, on an earlier build, in which this charge is stable for some Fermi levels. That leaves out states whose carrier spreads into the host's bands. Such a search misses a lower form in about 4% of cases. r²SCAN relaxed that start, and moved the light atom (O#1) by ±0.02 Å along three axes. The other force constants began as the perfect supercell's in r²SCAN, with guessed springs for new bonds. Those that a local mode needs were then calculated, by further moves along it, until at least 95% of it lay along calculated moves. That analysis is by our own code. To compare methods, the screened hybrid HSE06 and the GGAs PBEsol and RPBE were each set to relax the defect in that cell, and to move it there along the highest of those modes, up to three (only the highest of a degenerate set), allowing for a small change in their shape. All keep that one lattice. Each method's own would change its values. There is no dispersion term, spin–orbit coupling, temperature or zero-point expansion of the lattice.", "lab_check": "For modes of heavier atoms, r²SCAN passed a check against 45 measured lines in semiconductors, with none in an oxide. It found no mode for one. Its harmonic values of the rest were 2.0% off on average and 9% at worst, and its changes between defects in one host were 8% off, with the right sign in 269 of the 270 that were over 3%. HSE06 was about 2% off, and PBEsol and RPBE 3 to 4% too low. Over both H and heavier atoms, 45 isotope shifts were 4.6% off. Most of the measured lines were read in abstracts, reviews and tables, and no mode in a gap of the host's bands was among them.", "known_error": "In 95 defects in oxides, nitrides and other crystals with wide gaps, a cell of about twice this size changed local modes by 0.5% on average and 2.6% at most, but for one that relaxed otherwise. A 2×2×2 k-mesh changed those of about 120 defects by 0.2% on average and 3% at most. Harder PAW files at 950 eV changed 115 defects' modes by 0.5% on average and 7% at most. Moving every atom changed three defects' by at most 0.2%. A mode near a band's edge can count as local in one cell and not in another, and one can be missed if it's weakly localised, above all in a gap, or if it lies mostly on a displaced neighbour. Under 1,000 cm⁻¹ HSE06's values, which come from its forces, are now and then rough. ", "definitions": "A local mode here lies outside the perfect crystal's phonon bands (over 1% above their top, or in a gap and 2.5% clear of them), and has at least 30% of its kinetic energy on the light atoms and their neighbours. The defect's other atoms may have modes of their own, which are given apart, and only where they were calculated and lie over 2% above the bands. The point group is that of the atoms within about 3 Å of the defect, to 0.05 Å. Modes that it makes degenerate are given as one, at their mean, since the cell's shape and its k-points can split them, and can lower the point group too. Wavenumbers are harmonic unless they're called anharmonic, and are for each element's commonest isotope. Whether a mode shows in infrared absorption or Raman scattering isn't calculated. A light atom's force constants and own wavenumbers are with every other atom held, along its three principal axes, and aren't lines of a spectrum. Its quartiles are those of the wavenumbers among which its kinetic energy along that axis is shared once all atoms move. Inside the host's bands these are rough, since they rest mostly on the perfect crystal's force constants, and are no sharp lines. A small v is a vacancy.", "notes": ["In the search this charge was stable over less than 0.15 eV of Fermi levels in HSE06 and not stable in r²SCAN, so it may not occur in equilibrium."], "structure_in_r²SCAN": {"shape": "One Zr lies on a 6-fold site of Y, with 7 O at 2.06 to 2.47 Å. One O lies between the sites, with 1 Zr at 2.06 Å, 3 Y at 2.26 to 2.29 Å and 6 O at 2.51 to 2.72 Å. Those two atoms are 2.06 Å apart.", "point_group": "C1", "atoms_Å": {"O#1": "0.000 0.000 0.000", "Zr#2": "-1.346 1.230 0.965", "Y#3": "-1.010 -1.473 -1.376", "Y#4": "1.407 -1.093 1.388", "Y#5": "1.352 1.263 -1.350", "O#6": "-2.464 0.091 -0.475", "O#7": "0.032 0.588 2.466", "O#8": "0.049 2.581 0.121", "O#9": "0.595 -2.573 -0.100", "O#10": "2.707 -0.090 -0.121", "O#11": "-0.018 0.015 -2.716"}, "largest_force_left_eV/Å": 0.009}, "electrons_in_r²SCAN": {"net_spin_μB": 1, "least_gap_within_one_spin_at_the_k_point_eV": 1.29, "energies_of_other_net_spins_above_it_unrelaxed_eV": {"3 μB": 4.92}}, "top_of_the_host's_phonon_bands_in_r²SCAN": "619 cm⁻¹, from the force constants of a perfect cell of 160 sites. Those lack the long-range field of the longest longitudinal optical waves, which may lie higher, or in a gap. Without that field a gap among the optical bands can also close, and a mode in it then isn't listed.", "local_modes": [{"r²SCAN_wavenumber_cm⁻¹": 676, "degeneracy": 1, "lies": "9% above the host's phonon bands", "motion": "It mainly stretches Zr#2–O#1.", "shares_of_its_kinetic_energy": {"O#1": 0.35, "O#7": 0.23, "O#8": 0.19, "O#6": 0.06}, "moves_for_a_longest_of_1": {"O#1": "0.60 -0.66 -0.45", "Zr#2": "-0.08 0.03 0.03", "O#6": "-0.29 -0.17 -0.22", "O#7": "0.50 -0.03 0.64", "O#8": "0.47 0.55 -0.13", "O#9": "0.00 0.22 0.06", "O#10": "-0.17 -0.02 0.05", "O#11": "0.05 -0.07 0.11"}, "changes_of_bonds_with_those_moves": {"O#1–Zr#2": 1.07, "O#1–Y#3": -0.46, "O#1–Y#4": -0.44, "O#1–Y#5": -0.27, "O#1–O#6": 0.85, "O#1–O#7": 1.21, "O#1–O#8": 1.22, "O#1–O#9": -1.01, "O#1–O#10": -0.81, "O#1–O#11": -0.55}, "direction_of_O#1's_move": "9° from a ⟨111⟩ direction", "isotopes_in_r²SCAN": [{"change": "¹⁸O in place of ¹⁶O at O#1", "wavenumber_cm⁻¹": 665, "shift_cm⁻¹": -11.7}], "by_method_cm⁻¹": {"r²SCAN": 676, "HSE06": 680, "PBEsol": 651, "RPBE": 663}, "methods'_range_as_%_of_their_mean": 4.3}, {"r²SCAN_wavenumber_cm⁻¹": 629, "degeneracy": 1, "lies": "2% above the host's phonon bands, but so near them that the longest longitudinal optical waves, which the cell lacks, may reach it", "shares_of_its_kinetic_energy": {"O#9": 0.21, "O#1": 0.15, "O#10": 0.11, "O#6": 0.08, "O#11": 0.05, "O#8": 0.03}, "moves_for_a_longest_of_1": {"O#1": "0.62 -0.02 0.57", "Y#3": "0.00 -0.06 -0.03", "Y#4": "-0.01 -0.02 -0.08", "O#6": "-0.54 0.25 0.08", "O#7": "0.01 -0.12 -0.18", "O#8": "-0.22 -0.29 0.08", "O#9": "-0.01 0.74 0.67", "O#10": "-0.56 -0.04 0.45", "O#11": "-0.03 0.34 -0.33"}, "changes_of_bonds_with_those_moves": {"O#1–Zr#2": 0.14, "O#1–Y#3": 0.68, "O#1–Y#4": -0.79, "O#1–O#6": 1.24, "O#1–O#7": -0.77, "O#1–O#8": -0.31, "O#1–O#9": -0.89, "O#1–O#10": -1.17, "O#1–O#11": 0.91}, "isotopes_in_r²SCAN": [{"change": "¹⁸O in place of ¹⁶O at O#1", "wavenumber_cm⁻¹": 627, "shift_cm⁻¹": -2.3}], "by_method_cm⁻¹": {"r²SCAN": 629, "HSE06": 628, "PBEsol": 605, "RPBE": 619}, "methods'_range_as_%_of_their_mean": 4.0}], "light_atoms_in_r²SCAN": [{"atom": "O#1", "neighbours_Å": {"Zr#2": 2.063, "Y#3": 2.255, "Y#4": 2.258, "Y#5": 2.29, "O#6": 2.511, "O#7": 2.535, "O#8": 2.584, "O#9": 2.643, "O#10": 2.711, "O#11": 2.716}, "principal_axes": [{"axis": "0.61 -0.69 -0.39", "force_constant_eV/Å²": 17.9, "own_wavenumber_cm⁻¹": 551, "quartiles_cm⁻¹": [390, 540, 680]}, {"axis": "-0.67 -0.18 -0.72", "force_constant_eV/Å²": 14.8, "own_wavenumber_cm⁻¹": 502, "quartiles_cm⁻¹": [370, 520, 620]}, {"axis": "-0.42 -0.70 0.58", "force_constant_eV/Å²": 10.3, "own_wavenumber_cm⁻¹": 419, "quartiles_cm⁻¹": [290, 370, 540]}]}], "bonds_by_method_Å": {"O#1–Zr#2": {"r²SCAN": 2.063, "HSE06": 2.057, "PBEsol": 2.068, "RPBE": 2.073}}, "host_crystal": {"primitive_cell_Å": ["5.3045 5.3045 5.3045", "5.3045 -5.3045 -5.3045", "-5.3045 5.3045 -5.3045"], "supercell_matrices": {"80 sites": [[1, 0, 1], [0, 1, 1], [-1, -1, 0]]}}, "run_times": ["r²SCAN relaxation, force constants and local modes, in VASP, in the small cell (81 atoms): 9,374 s on 16 vCPUs (Intel Xeon).", "HSE06 relaxation and displacements, in VASP, in the small cell (81 atoms): 8,869 s on 32 vCPUs (Intel Xeon).", "PBEsol relaxation and displacements, in VASP, in the small cell (81 atoms): 1,320 s on 16 vCPUs (AMD EPYC).", "RPBE relaxation and displacements, in VASP, in the small cell (81 atoms): 1,452 s on 16 vCPUs (AMD EPYC).", "r²SCAN single point at another spin, in VASP, in the small cell (81 atoms): 292 s on 16 vCPUs (Intel Xeon)."]}